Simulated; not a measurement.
{"material": "Hf0.5Zr0.5O2 with Ge on 37.5% of the cation sites, stress-free", "wanted": "its permittivity, stiffness and piezoelectric constants", "series": ["Hf0.5Zr0.5O2 with n Ge on cation sites, in a cell of 32 formula units, stress-free: the number n changes", "Hf0.5Zr0.5O2 with 12 X on cation sites, in a cell of 32 formula units, stress-free: the element X changes", "Fluorite oxides with 12 Ge on cation sites, in a cell of 32 formula units, stress-free: the host changes"], "method": "Plane-wave PAW DFT, at 0 K, in a neutral periodic cell of 32 formula units, Ge12Hf10Zr10O64, with a smooth cutoff centred at 570 eV. Structures were searched with the learned potential PET-MAD, and relaxed on the forces of r²SCAN+rVV10. The cations are in one fixed quasi-random arrangement. The search for the tetragonal phase leans against forms in which Hf and Zr lose their eighth bond, so such a form can lie lower. The cell's edges are relaxed and its angles held, but for the monoclinic one.", "phases": {"polar orthorhombic (Pca2₁)": {"not_found": "It relaxed to a structure nearer to the Pbcn phase. It ended 0.29 Å rms from the pure Pbcn phase, with 1 atom over 0.7 Å from its sites, and 36% of the way to the polar phase."}, "tetragonal (P4₂/nmc)": {"not_found": "It relaxed to a structure nearer to the Pbcn phase. It ended 0.38 Å rms from the pure Pbcn phase, with 6 atoms over 0.7 Å from its sites, and 45% of the way to the tetragonal phase."}, "monoclinic (P2₁/c)": {"not_found": "It relaxed to a structure nearer to the Pbcn phase. It ended 0.34 Å rms from the pure Pbcn phase, with 2 atoms over 0.7 Å from its sites, and 28% of the way to the polar phase."}}, "run_times": ["one phase's search with PET-MAD, and its r²SCAN+rVV10 relaxations, 6 runs (96 atoms): 272 to 1,456 s each on 8 vCPUs (AMD EPYC)."]}